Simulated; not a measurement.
{"series": "Reactions of MoH(O)2Br in the gas: exchange at Mo–Br", "what_changes": "the other molecule", "about": "These values are gathered from the members' own records, and the series may have further members that aren't given here. A pair of members is compared in the methods that have both. The methods disagree on it if two put it in opposite orders, each by more than any stated margin, and it's otherwise too close to tell if one is within that margin. Signs are counted likewise. A percentage is null where the mean size is within the margin. Agreement between methods doesn't show that they're right.", "quantities": [{"quantity": "the reaction's enthalpy at 298 K, in kJ/mol", "methods_and_checks": ["Single points in def2-TZVPD in PySCF, on ωB97X-D3(BJ) structures (or in a few cases ωB97X-V's) that the learned potential OrbMol-v2 proposed, with harmonic thermal terms. Each is one reaction of free molecules in the gas, which was listed by rule, and the pair may react faster in another way. Against measurements on small molecules, ωB97M-V missed three of our five marks. Its reaction enthalpies are off by 7 kJ/mol on average (8%) in 27 cases with no transition metal, which passed, and by 20 (24%) in 14 with one, which missed. Its 16 rates of abstraction are off threefold on average, which passed. Its 12 other rates are off twentyfold, and their changes between like cases by 106%, which missed. The worst are its only two of transition metals: Ti(NMe2)4 with NH3 is ten million times too slow, for no known reason, and Fe(CO)4 with H2, which changes spin, 20,000 times too fast. Its 20 activation energies are off by 7 kJ/mol (42%), which missed. In that order CCSD(T), which lacks that Ti case, is off by 6%, 16%, elevenfold, eightfold and 21%. Four more cases have no calculated rate. Nearly all the rates are of silanes and germanes, and none is of Mo, W, Ru, Rh or Ir, nor of an exchange between centres, a silylation, an addition to an oxo or a transfer of O."], "members": [{"member": "MoH(O)2Br + AlH3 → MoH2(O)2 + AlH2Br", "note": "Its own record has doubts.", "ωB97M-V": -12.7, "PW6B95-D3(BJ)": -5.0, "PBE0-D3(BJ)": -6.0, "r²SCAN-D4": -3.1}, {"member": "MoH(O)2Br + BH3 → MoH2(O)2 + BH2Br", "note": "Its own record has doubts.", "ωB97M-V": 60.6, "PW6B95-D3(BJ)": 65.9, "PBE0-D3(BJ)": 63.6, "r²SCAN-D4": 68.9}, {"member": "MoH(O)2Br + H2 → MoH2(O)2 + HBr", "ωB97M-V": 136.2, "PW6B95-D3(BJ)": 147.1, "PBE0-D3(BJ)": 143.6, "r²SCAN-D4": 153.9}, {"member": "MoH(O)2Br + SiH4 → MoH2(O)2 + SiH3Br", "ωB97M-V": 65.0, "PW6B95-D3(BJ)": 73.8, "PBE0-D3(BJ)": 71.7, "r²SCAN-D4": 78.2}], "agreement": {"margin": 4.0, "all methods": {"on_each_member's_sign": {"agree": 3, "disagree": 0, "too_close_to_tell": 1}, "on_each_pair's_order": {"agree": 6, "disagree": 0}}, "PW6B95-D3(BJ) against ωB97M-V": {"on_each_member's_sign": {"agree": 4, "disagree": 0}, "on_each_pair's_order": {"agree": 6, "disagree": 0}, "mean_difference": 8.18, "mean_absolute_difference_as_percent_of_the_mean_size": 11.9, "mean_absolute_difference_in_changes_between_members_as_percent_of_their_mean_size": 4.0}, "PBE0-D3(BJ) against ωB97M-V": {"on_each_member's_sign": {"agree": 4, "disagree": 0}, "on_each_pair's_order": {"agree": 6, "disagree": 0}, "mean_difference": 5.95, "mean_absolute_difference_as_percent_of_the_mean_size": 8.7, "mean_absolute_difference_in_changes_between_members_as_percent_of_their_mean_size": 2.9}, "r²SCAN-D4 against ωB97M-V": {"on_each_member's_sign": {"agree": 3, "disagree": 0, "too_close_to_tell": 1}, "on_each_pair's_order": {"agree": 6, "disagree": 0}, "mean_difference": 12.2, "mean_absolute_difference_as_percent_of_the_mean_size": 17.8, "mean_absolute_difference_in_changes_between_members_as_percent_of_their_mean_size": 7.0}}}, {"quantity": "the enthalpy of the fastest path's highest saddle over the free reactants at 298 K, in kJ/mol", "methods_and_checks": ["Single points in def2-TZVPD in PySCF, on ωB97X-D3(BJ) structures (or in a few cases ωB97X-V's) that the learned potential OrbMol-v2 proposed, with harmonic thermal terms. Each is one reaction of free molecules in the gas, which was listed by rule, and the pair may react faster in another way. Against measurements on small molecules, ωB97M-V missed three of our five marks. Its reaction enthalpies are off by 7 kJ/mol on average (8%) in 27 cases with no transition metal, which passed, and by 20 (24%) in 14 with one, which missed. Its 16 rates of abstraction are off threefold on average, which passed. Its 12 other rates are off twentyfold, and their changes between like cases by 106%, which missed. The worst are its only two of transition metals: Ti(NMe2)4 with NH3 is ten million times too slow, for no known reason, and Fe(CO)4 with H2, which changes spin, 20,000 times too fast. Its 20 activation energies are off by 7 kJ/mol (42%), which missed. In that order CCSD(T), which lacks that Ti case, is off by 6%, 16%, elevenfold, eightfold and 21%. Four more cases have no calculated rate. Nearly all the rates are of silanes and germanes, and none is of Mo, W, Ru, Rh or Ir, nor of an exchange between centres, a silylation, an addition to an oxo or a transfer of O."], "members": [{"member": "MoH(O)2Br + AlH3 → MoH2(O)2 + AlH2Br", "note": "Its own record has doubts.", "ωB97M-V": -94.6, "PW6B95-D3(BJ)": -99.0, "PBE0-D3(BJ)": -99.8, "r²SCAN-D4": -97.9}, {"member": "MoH(O)2Br + SiH4 → MoH2(O)2 + SiH3Br", "ωB97M-V": 82.9, "PW6B95-D3(BJ)": 77.3, "PBE0-D3(BJ)": 70.2, "r²SCAN-D4": 79.0}], "agreement": {"margin": 4.0, "all methods": {"on_each_member's_sign": {"agree": 2, "disagree": 0}, "on_each_pair's_order": {"agree": 1, "disagree": 0}}, "PW6B95-D3(BJ) against ωB97M-V": {"on_each_member's_sign": {"agree": 2, "disagree": 0}, "on_each_pair's_order": {"agree": 1, "disagree": 0}, "mean_difference": -5.0, "mean_absolute_difference_as_percent_of_the_mean_size": 5.6, "mean_absolute_difference_in_changes_between_members_as_percent_of_their_mean_size": 0.7}, "PBE0-D3(BJ) against ωB97M-V": {"on_each_member's_sign": {"agree": 2, "disagree": 0}, "on_each_pair's_order": {"agree": 1, "disagree": 0}, "mean_difference": -8.95, "mean_absolute_difference_as_percent_of_the_mean_size": 10.1, "mean_absolute_difference_in_changes_between_members_as_percent_of_their_mean_size": 4.2}, "r²SCAN-D4 against ωB97M-V": {"on_each_member's_sign": {"agree": 2, "disagree": 0}, "on_each_pair's_order": {"agree": 1, "disagree": 0}, "mean_difference": -3.6, "mean_absolute_difference_as_percent_of_the_mean_size": 4.1, "mean_absolute_difference_in_changes_between_members_as_percent_of_their_mean_size": 0.3}}}]}